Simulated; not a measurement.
{"material": "I-4 ZnIn₂Se₄(100) on Fdd2 Sr₃As₄(110)", "family": "junctions of semiconductors and insulators", "design": {"substrate": "Sr3As4", "film": "ZnIn2Se4", "fit": 1}, "method": "One abrupt interface between two stoichiometric slabs in vacuum, at 0 K, with the film strained to the substrate. Indices are on the axes of each space group's standard setting. Each crystal was relaxed beforehand in r²SCAN+rVV10 in VASP. The learned potential PET-MAD ranked its faces and endings, and with D3 chose the arrangement, and but for magnetic metals and some other magnets set the film's thinning and inner displacements and each slab's far face, which DFT holds as they are. r²SCAN+rVV10 in our DFT code (PAW, 480 eV, dipole correction) relaxed up to 6 Å on each side of the interface, and the same atoms of each slab alone, for up to three pairs of endings. The values are those of the pair with the highest work of separation less the cost of its two cuts, which is the potential's less what the bare slabs gain in DFT. Band edges are those of the unstrained bulk crystals in HSE06, plus any spin–orbit shift from r²SCAN in VASP, lined up by the atoms' potentials in each slab's middle, and followed to the interface along any field there.", "check_against_measurements": {"summary": "The valence offsets were compared with published measurements on 103 pairs, whatever face was measured, and the conduction offsets on 40, many of them derived from measured gaps. They were 0.91 and 0.93 eV off (root mean square). Half of the valence offsets were within 0.38 eV, but 19 missed by over 1 eV, and the worst by 3.9 eV. Sorted afterwards, those with a face that is said to be made neutral by a partly filled plane, or with a warning of a field, did no better than predicting no change, and those with a gap of over 6 eV were about 1.2 eV off. The work and the dipole are unchecked. About a fifth of the library was added after this comparison: most of its magnets, ordered alloys and semimetals, every crystal of over 24 atoms, and those with Pr, Nd or a noble gas.", "properties": {"valence offset": {"bar": "missed, with a mean error in a change of 0.92 eV, against a bar of 0.35 and 1.76 for predicting no change", "least_change_taken_as_resolved": "0.95 eV"}, "conduction offset": {"bar": "missed, with a mean error in a change of 0.70 eV, against a bar of 0.35 and 1.42 for predicting no change", "least_change_taken_as_resolved": "0.95 eV"}}}, "known_limit": "Our DFT code often warns that a k-mesh, which is shifted off Γ, lacks the crystal's symmetry. For 107 bulk crystals with that warning, the HSE06 gaps were within 0.1 eV of VASP's. Its effect on the slabs is untested.", "warnings": ["Nothing tests how far the two crystals would react in time, or whether this interface could be grown. Other faces, endings or oxygen contents can give very different values."], "caution": "Some of these results are doubtful; see the notes after them.", "substrate": {"formula": "Sr3As4", "space_group": "Fdd2", "lattice_lengths_A": [14.872, 17.891, 5.984], "face": "(110)", "cells_in_the_ending": 1, "outer_planes_before_relaxing": "As, Sr₂ at 0.9 Å, As₃ at 1.8 Å, Sr₂ at 2.8 Å (the cut goes through a plane of As₂, and leaves it partly filled, with As)", "on_the_relaxed_bare_face": "each element's outermost atom lies at a depth of 0.0 Å for As and 0.8 Å for Sr", "hse06_gap_eV": 1.13, "r2scan_rvv10_gap_without_spin_orbit_coupling_eV": 0.83, "spin_orbit_coupling_included": true, "bare_ionisation_energy_eV": 4.06, "bare_electron_affinity_eV": 2.93}, "film": {"formula": "ZnIn2Se4", "space_group": "I-4", "lattice_lengths_A": [5.704, 5.704, 11.548], "face": "(100)", "cells_in_the_ending": 1, "outer_planes_before_relaxing": "Se₂, ZnIn₂ at 1.6 Å, Se₃ at 3.0 Å (the cut goes through a plane of Se₃, and leaves it partly filled, with Se₂)", "on_the_relaxed_bare_face": "each element's outermost atom lies at a depth of 0.0 Å for Se, 1.3 Å for In and 1.9 Å for Zn", "note": "The lattice lengths are the unstrained crystal's, and the bare levels the strained film's.", "hse06_gap_eV": 1.82, "r2scan_rvv10_gap_without_spin_orbit_coupling_eV": 1.47, "spin_orbit_coupling_included": true, "bare_ionisation_energy_eV": 6.76, "bare_electron_affinity_eV": 4.95}, "fit": "1 cell of ZnIn₂Se₄(100) on 1 of Sr₃As₄(110), with [010] along [001], in 69.6 Å² and 112 atoms; the film is strained by +4.9% and +0.7% in the plane and −3.1% along its normal", "values": {"valence_offset_eV": -0.95, "conduction_offset_eV": -0.27, "work_of_separation_J_per_m2": 0.88, "shortest_distance_across_A": 2.42, "interface_dipole_eV": 1.75, "alignment": "staggered (type II), with the lower conduction edge in ZnIn₂Se₄ and the higher valence edge in Sr₃As₄"}, "standard_errors": {}, "definitions": {"valence_offset_eV": "The film's valence edge less the substrate's.", "conduction_offset_eV": "The film's conduction edge less the substrate's.", "work_of_separation_J_per_m2": "The energy to part the interface into two relaxed slabs, with the film still strained.", "shortest_distance_across_A": "The shortest distance between an atom of the substrate and one of the film.", "interface_dipole_eV": "How far joining raises the film's levels against the substrate's, from where a common vacuum level puts them."}, "search": ["the learned potential PET-MAD, with D3's dispersion, relaxed 32 placings, and has a work of separation of 0.92 J/m² for this one", "Sr₃As₄ ends, before relaxing and in one cell of its face, in As, Sr₂ at 0.9 Å, As₃ at 1.8 Å, Sr₂ at 2.8 Å (the cut goes through a plane of As₂, and leaves it partly filled, with As)", "ZnIn₂Se₄ ends, before relaxing and in one cell of its face, in Se₂, ZnIn₂ at 1.6 Å, Se₃ at 3.0 Å (the cut goes through a plane of Se₃, and leaves it partly filled, with Se₂)"], "other_endings": [], "bonding": "shortest distance across 2.42 Å (Zn–As, the film's atom first); contacts within 1.17 times their covalent radii and 0.7 Å of both atoms' shortest: Zn–As 1.4 per nm² at 2.42 Å, In–As 1.4 per nm² at 2.66 Å, Se–Sr 8.6 per nm² at 3.02–3.44 Å", "structure": {"cell_A": [[5.984, 0.0, 0.0], [0.0, 11.632, 0.0], [0.0, 0.0, 60.48]], "symbols": "As Sr Sr As As As Sr Sr As As As Sr Sr As As Sr Sr As As As Sr Sr As As As Sr Sr As As Sr Sr As As As Sr Sr As As As Sr Sr As As Sr Sr As As As Sr Sr As As As Sr Sr As Se Se Zn In In Se Se Se Se Zn In In Se Se Se Se Zn In In Se Se Se Se Zn In In Se Se Se Se Zn In In Se Se Se Se Zn In In Se Se Se Se Zn In In Se Se Se Se Zn In In Se Se", "substrate_atoms": 56, "positions_from_the_learned_potential_A": [[0.09, 8.87, 7.61], [1.34, 6.18, 8.46], [5.9, 0.09, 8.59], [5.95, 3.26, 9.17], [4.44, 5.22, 9.3], [1.7, 9.26, 9.4], [2.99, 2.77, 10.48], [4.56, 8.39, 10.3], [1.56, 7.59, 11.32], [4.31, 0.03, 11.16], [0.03, 1.85, 11.31], [5.82, 4.96, 12.2], [1.34, 10.7, 12.27], [5.87, 7.98, 13.11], [2.88, 4.15, 13.26], [4.34, 1.41, 14.11], [2.84, 7.19, 14.16], [3.01, 10.29, 15.03], [1.39, 0.53, 15.08], [4.5, 4.54, 15.09], [0.01, 9.51, 16.04], [1.5, 3.69, 16.04], [4.5, 2.84, 17.0], [1.39, 6.85, 17.01], [3.01, 8.72, 17.05], [2.84, 0.19, 17.93], [4.34, 5.97, 17.98], [2.88, 3.23, 18.83], [5.87, 11.03, 18.97], [1.35, 8.29, 19.83], [5.83, 2.43, 19.88], [0.01, 5.54, 20.75], [4.38, 7.41, 20.8], [1.51, 11.42, 20.81], [3.0, 4.75, 21.76], [4.5, 10.57, 21.76], [1.51, 9.72, 22.72], [4.38, 2.1, 22.73], [0.01, 3.97, 22.77], [5.83, 7.07, 23.65], [1.35, 1.22, 23.7], [5.87, 10.11, 24.55], [2.83, 6.15, 24.72], [4.35, 3.52, 25.59], [2.99, 9.21, 25.21], [2.99, 0.73, 26.63], [1.38, 2.56, 26.61], [4.45, 6.7, 26.57], [5.89, 11.56, 27.77], [1.48, 5.9, 27.55], [4.65, 5.1, 28.47], [1.24, 9.17, 29.45], [2.77, 10.11, 27.91], [3.17, 2.49, 29.35], [4.36, 8.19, 30.01], [2.94, 5.61, 30.18], [3.49, 5.64, 52.87], [0.41, 8.68, 52.82], [5.38, 9.58, 50.94], [4.66, 4.79, 50.85], [2.01, 7.25, 51.53], [0.56, 11.55, 50.06], [3.41, 2.72, 49.93], [3.59, 8.5, 49.77], [0.67, 5.79, 49.66], [2.04, 4.16, 48.44], [2.04, 10.1, 48.45], [5.05, 1.31, 48.44], [3.58, 5.73, 47.26], [0.39, 8.54, 47.14], [0.71, 2.72, 46.99], [3.5, 11.55, 46.86], [5.04, 10.02, 45.68], [5.04, 4.26, 45.68], [2.04, 7.13, 45.68], [0.59, 11.55, 44.5], [3.38, 2.72, 44.38], [3.7, 8.54, 44.22], [0.51, 5.73, 44.1], [2.04, 4.2, 42.92], [2.05, 10.07, 42.92], [5.04, 1.32, 42.92], [3.58, 5.73, 41.74], [0.39, 8.54, 41.61], [0.71, 2.72, 41.46], [3.5, 11.55, 41.33], [5.04, 10.02, 40.15], [5.04, 4.26, 40.15], [2.04, 7.13, 40.15], [0.59, 11.55, 38.97], [3.38, 2.72, 38.85], [3.7, 8.54, 38.69], [0.51, 5.73, 38.57], [2.04, 4.2, 37.39], [2.05, 10.07, 37.39], [5.04, 1.32, 37.39], [3.58, 5.73, 36.21], [0.39, 8.54, 36.08], [0.66, 2.77, 35.9], [3.53, 11.54, 35.81], [5.02, 9.98, 34.65], [5.02, 4.34, 34.59], [2.03, 7.11, 34.61], [0.76, 11.48, 33.71], [3.33, 2.77, 33.39], [3.63, 8.58, 33.12], [0.48, 5.8, 32.94], [1.91, 4.14, 31.8], [1.94, 10.22, 31.78], [5.2, 1.33, 32.32], [0.37, 2.65, 30.45], [4.0, 11.44, 30.64]], "relaxed_positions_A": [[0.09, 8.87, 7.61], [1.34, 6.18, 8.46], [5.9, 0.09, 8.59], [5.95, 3.26, 9.17], [4.44, 5.22, 9.3], [1.7, 9.26, 9.4], [2.99, 2.77, 10.48], [4.56, 8.39, 10.3], [1.56, 7.59, 11.32], [4.31, 0.03, 11.16], [0.03, 1.85, 11.31], [5.82, 4.96, 12.2], [1.34, 10.7, 12.27], [5.87, 7.98, 13.11], [2.88, 4.15, 13.26], [4.34, 1.41, 14.11], [2.84, 7.19, 14.16], [3.01, 10.29, 15.03], [1.39, 0.53, 15.08], [4.5, 4.54, 15.09], [0.01, 9.51, 16.04], [1.5, 3.69, 16.04], [4.5, 2.84, 17.0], [1.39, 6.85, 17.01], [3.01, 8.72, 17.05], [2.84, 0.19, 17.93], [4.34, 5.97, 17.98], [2.88, 3.23, 18.83], [5.87, 11.03, 18.97], [1.35, 8.29, 19.83], [5.83, 2.43, 19.88], [0.01, 5.54, 20.75], [4.38, 7.41, 20.8], [1.51, 11.42, 20.81], [3.0, 4.75, 21.76], [4.5, 10.57, 21.76], [1.51, 9.72, 22.72], [4.38, 2.1, 22.73], [0.01, 3.97, 22.77], [5.83, 7.07, 23.65], [1.35, 1.22, 23.7], [5.87, 10.11, 24.55], [2.84, 6.16, 24.67], [4.35, 3.54, 25.58], [2.99, 9.21, 25.23], [2.96, 0.7, 26.63], [1.38, 2.56, 26.61], [4.44, 6.68, 26.57], [5.89, 11.54, 27.77], [1.51, 5.95, 27.53], [4.66, 5.11, 28.51], [1.21, 9.13, 29.46], [2.75, 10.07, 27.95], [3.15, 2.49, 29.32], [4.34, 8.18, 30.06], [2.94, 5.61, 30.18], [3.5, 5.65, 52.9], [0.42, 8.7, 52.85], [5.38, 9.59, 50.97], [4.67, 4.8, 50.88], [2.02, 7.27, 51.56], [0.57, 11.56, 50.08], [3.42, 2.73, 49.96], [3.6, 8.51, 49.8], [0.68, 5.8, 49.69], [2.05, 4.17, 48.46], [2.05, 10.11, 48.48], [5.06, 1.32, 48.47], [3.59, 5.75, 47.29], [0.4, 8.55, 47.17], [0.71, 2.73, 47.01], [3.51, 11.56, 46.89], [5.04, 10.03, 45.71], [5.05, 4.27, 45.71], [2.05, 7.14, 45.71], [0.6, 11.56, 44.53], [3.39, 2.73, 44.4], [3.71, 8.55, 44.25], [0.51, 5.75, 44.12], [2.05, 4.21, 42.94], [2.05, 10.09, 42.94], [5.04, 1.33, 42.94], [3.59, 5.75, 41.76], [0.4, 8.55, 41.64], [0.71, 2.73, 41.48], [3.51, 11.56, 41.36], [5.04, 10.03, 40.18], [5.05, 4.27, 40.18], [2.05, 7.14, 40.18], [0.6, 11.56, 39.0], [3.39, 2.73, 38.87], [3.71, 8.55, 38.72], [0.51, 5.75, 38.59], [2.05, 4.21, 37.42], [2.05, 10.09, 37.42], [5.04, 1.33, 37.41], [3.59, 5.75, 36.23], [0.4, 8.55, 36.11], [0.67, 2.78, 35.94], [3.53, 11.55, 35.84], [5.04, 10.0, 34.66], [5.02, 4.34, 34.59], [2.04, 7.12, 34.63], [0.77, 11.5, 33.74], [3.31, 2.77, 33.43], [3.63, 8.61, 33.17], [0.49, 5.8, 32.97], [1.93, 4.13, 31.81], [1.91, 10.22, 31.78], [5.17, 1.31, 32.33], [0.37, 2.63, 30.51], [3.99, 11.44, 30.64]], "largest_force_eV_per_A": 0.021}, "notes_on_the_results": {"warnings": ["Sr₃As₄'s bare levels, and so the dipole, are those of its partly filled plane, and may be far from a real surface's. So may the line-up, where the crystals hardly bond.", "ZnIn₂Se₄'s bare levels, and so the dipole, are those of its partly filled plane, and may be far from a real surface's. So may the line-up, where the crystals hardly bond."]}, "run_times": ["structure search with the learned potential PET-MAD and D3 (112 atoms): 196 s on 16 vCPUs (AMD EPYC).", "r²SCAN+rVV10 potentials and edges of a bulk crystal in our DFT code, 2 runs (7 to 14 atoms): 6 to 22 s each on 16 vCPUs (AMD EPYC).", "HSE06 band edges of a bulk crystal in our DFT code, 2 runs (7 to 14 atoms): 12 to 25 s each on 16 vCPUs (AMD EPYC).", "r²SCAN+rVV10 relaxation of a slab in our DFT code, 3 runs (56 to 112 atoms): 106 to 729 s each on 16 vCPUs (AMD EPYC, Intel Xeon).", "r²SCAN+rVV10 single point of a slab in our DFT code, 3 runs (56 to 112 atoms): 48 to 154 s each on 16 vCPUs (AMD EPYC, Intel Xeon)."]}